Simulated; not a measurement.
{"formula": "Li5AtCl4", "space_group": "P3m1", "property": "Bader charges", "method": {"name": "r²SCAN, with Bader's analysis of the density", "program": "our DFT code", "known_error": "In our tests on over 100 crystals, our DFT code's and VASP's mean charges of an element differed by 0.01 e in the median, and by about 0.3 e at most, in perchlorates, where our DFT code's match a calculation with all the electrons."}, "notes": ["A Bader charge is not an oxidation state: in a salt it's usually smaller, and in an alloy it also counts how the atoms share the space.", "Our own script averages the atoms' charges, and gives any maximum of the density on a bond between two like atoms of a non-metal or metalloid to those atoms.", "The values leave out spin–orbit coupling.", "The remaining notes are on the crystal's structure and ground state.", "Nearly all the compounds of At from which the hull is built are copies of like elements' compounds, so a missing competing phase is likelier than usual.", "Spin–orbit coupling, left out unless a result names it, is strong in At. In our r²SCAN tests it raised four astatides' formation energies by 0.2 eV per At atom, lowered KAtF₄'s by as much, and narrowed the astatides' gaps by up to 0.9 eV.", "The gap in r²SCAN is typically 20 to 30% too narrow, by our tests.", "With spin–orbit coupling a gap in r²SCAN is usually too narrow, so it needn't be nearer the real one than the gap without."], "structure": {"cell": {"a": 4.096, "c": 32.189}, "sites": [["Li", "1a", 0, 0, 0], ["Li", "1a", 0, 0, 0.1836], ["Li", "1a", 0, 0, 0.3677], ["Li", "1a", 0, 0, 0.5518], ["Li", "1a", 0, 0, 0.7762], ["Li", "1b", "1/3", "2/3", 0.0915], ["Li", "1b", "1/3", "2/3", 0.2756], ["Li", "1b", "1/3", "2/3", 0.4598], ["Li", "1b", "1/3", "2/3", 0.6433], ["Li", "1b", "1/3", "2/3", 0.8671], ["At", "1a", 0, 0, 0.6852], ["At", "1a", 0, 0, 0.9089], ["Cl", "1a", 0, 0, 0.1099], ["Cl", "1a", 0, 0, 0.2941], ["Cl", "1a", 0, 0, 0.4782], ["Cl", "1b", "1/3", "2/3", 0.0179], ["Cl", "1b", "1/3", "2/3", 0.202], ["Cl", "1b", "1/3", "2/3", 0.3861], ["Cl", "1b", "1/3", "2/3", 0.5703], ["Cl", "1b", "1/3", "2/3", 0.7942]], "relaxed_in": "r²SCAN", "starting_structure": "a guess, made by putting other elements into another crystal's structure, with its cell estimated from like compounds, by learned potentials and a fit to DFT's volumes"}, "values": {"mean_charges_e": {"Li": 0.9, "At": -0.86, "Cl": -0.91}, "mean_basin_volumes_Å3": {"Li": 3.9, "At": 55.6, "Cl": 39.2}}, "ground_state": {"method": "r²SCAN", "program": "our DFT code", "energy_above_hull_meV_per_atom": 39, "magnetic_order": "none"}, "run_times": {"this_property": ["Our DFT code, r²SCAN single point with Bader charges (20 atoms, 144 k-points): 11 s on 16 vCPUs (Intel Xeon)."]}}